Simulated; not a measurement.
{"formula": "Ta6AlGe", "space_group": "Pm-3", "property": "plasma frequency and Fermi velocity", "method": {"name": "r²SCAN", "program": "The DFT code and BoltzTraP2 26.3.1", "known_error": "In our tests on 28 metals, its plasma frequencies missed the measured ones by 13% in the median and were mostly too high, most of all in the magnets Fe and FeSn, at 1.7 and 2.6 times the measured."}, "notes": ["BoltzTraP2 interpolated the bands from 90 irreducible k-points. The sums over the Fermi surface are at 300 K, without spin–orbit coupling. The plasma frequency is Drude's, unscreened. All electrons are taken to have one mean free path λ, which isn't calculated. Correlations that make electrons heavier are left out."], "values": {"plasma_frequency_eV": 4.2, "rms_fermi_velocity_1e5_m_per_s": 2.95, "resistivity_times_mean_free_path_1e-16_ohm_m2": 8.82}, "structure": {"cell": {"a": 5.164}, "sites": [["Ta", "6f", 0.2489, 0, 0.5], ["Al", "1a", 0, 0, 0], ["Ge", "1b", 0.5, 0.5, 0.5]], "relaxed_in": "r²SCAN", "starting_structure": "a guess, made by putting other elements into another crystal's structure, and relaxing or resizing it with learned potentials"}, "ground_state": {"method": "r²SCAN", "program": "dft", "energy_above_hull_meV_per_atom": 99, "magnetic_order": "none"}, "notes_on_the_results": {"notes": ["On their own k-mesh, these sums have 1.33 states per eV and atom at the Fermi level."]}, "run_times": {"this_property": ["r²SCAN single point with band energies, 2 runs (8 atoms, 432 k-points): 15 s (bands at 45 k-points) and 20 s (bands at 90 k-points) on 4 vCPUs (Intel Xeon).", "r²SCAN single point with band energies (8 atoms, 432 k-points, bands at 320 k-points): 7 s on 16 vCPUs (AMD EPYC).", "BoltzTraP2, band interpolation and Boltzmann transport, 2 runs (8 atoms): 5 s (8 bands, 45 irreducible k-points) and 7 s (10 bands, 90 irreducible k-points) on 4 vCPUs (AMD EPYC).", "Together these used 5.0 vCPU-minutes."]}}